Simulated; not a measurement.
{"material": "amorphous Si₈₈Al₁₂ oxide", "family": "silicate, aluminate and oxynitride glasses", "design": {"Al": 12, "Mg": 0, "Sr": 0, "La": 0, "Y": 0, "Sc": 0, "Ta": 0, "Ti": 0, "nitrogen": 0}, "nominal_atomic_percent": {"Si": 29.93, "Al": 4.08, "O": 65.99}, "method": "One small cell of this glass, which a learned potential quenched from the melt. r²SCAN in the DFT code relaxed the atoms without spin, in a cell whose volume the potential had set, and HSE06 was run on the result. A gap lies between a cell's highest filled and lowest empty levels at Γ, so tail and defect states count. The formation energy is from the elements' crystals and O₂ and N₂ molecules, with no correction. The quench is many orders of magnitude faster than any real melt's, and the glass has no hydrogen or pores, so a deposited film may be denser or lighter. This composition may crystallise or unmix when it is really melted.", "check_against_measurements": "None of these values has been checked against measurements.", "atoms_in_the_cell": {"Al": 4, "O": 54, "Si": 24}, "shows_crystalline_order": false, "formation_energy_ev_per_atom": -2.906, "r2scan_gap_ev": 4.937, "hse06_gap_ev": 6.053, "relaxation": {"converged": true, "steps": 4, "energy_change_ev": -0.064, "largest_force_left_ev_per_angstrom": 0.042}, "structure_from_the_learned_potential": {"cubic_cell_side_angstrom": 10.689, "positions_angstrom": {"Al": [[4.198, 4.99, 5.248], [10.635, 1.247, 3.643], [0.082, 0.961, 9.89], [4.862, 3.259, 0.333]], "O": [[4.501, 1.775, 10.226], [9.215, 2.304, 3.35], [0.241, 8.216, 1.248], [0.686, 3.718, 0.427], [8.931, 3.977, 1.106], [9.876, 5.896, 6.834], [9.191, 3.33, 7.373], [5.719, 5.948, 4.895], [2.51, 4.656, 9.446], [9.949, 4.917, 9.304], [7.553, 4.777, 3.125], [2.504, 7.921, 5.483], [6.38, 10.116, 6.416], [9.454, 2.389, 9.799], [7.135, 5.562, 0.463], [7.217, 2.981, 5.04], [6.709, 7.375, 2.801], [1.866, 5.987, 0.95], [0.943, 9.623, 6.583], [5.031, 4.633, 9.979], [8.492, 9.098, 1.873], [5.928, 1.456, 3.346], [8.336, 6.694, 4.77], [3.084, 10.434, 9.269], [3.102, 3.421, 1.113], [4.673, 3.573, 4.368], [10.108, 10.496, 0.237], [3.626, 4.54, 6.907], [7.306, 9.224, 8.615], [0.348, 6.674, 4.52], [3.705, 0.869, 2.045], [1.326, 1.962, 2.714], [4.823, 8.477, 9.261], [2.836, 5.624, 4.386], [7.59, 1.224, 8.172], [6.731, 8.163, 0.259], [10.514, 10.396, 2.848], [9.041, 10.229, 6.825], [3.664, 9.982, 6.62], [2.698, 8.344, 0.203], [6.267, 3.251, 1.349], [2.477, 8.214, 8.165], [1.867, 1.404, 0.038], [6.629, 6.581, 8.855], [5.081, 1.499, 5.861], [1.038, 4.098, 7.432], [0.207, 0.804, 8.193], [4.621, 10.142, 4.257], [7.315, 3.84, 9.066], [2.774, 2.327, 8.327], [2.205, 7.696, 2.858], [0.04, 1.068, 5.401], [5.873, 9.835, 2.008], [9.564, 4.446, 4.755]], "Si": [[8.277, 2.642, 8.519], [6.966, 8.635, 1.765], [7.583, 10.376, 7.496], [2.069, 4.554, 0.288], [6.385, 8.129, 9.392], [10.223, 4.575, 7.701], [4.928, 10.57, 5.808], [3.15, 1.311, 9.532], [1.969, 6.95, 4.305], [6.505, 5.173, 9.67], [2.583, 3.935, 7.954], [6.967, 6.295, 3.979], [2.452, 1.848, 1.628], [9.747, 5.999, 5.208], [1.742, 7.594, 1.308], [10.027, 9.575, 1.574], [8.474, 3.456, 4.137], [10.577, 0.163, 6.72], [5.005, 0.212, 2.863], [7.405, 4.356, 1.481], [5.705, 2.415, 4.655], [3.274, 8.832, 9.444], [9.897, 3.857, 10.538], [2.386, 8.951, 6.698]]}}, "structure_relaxed_by_dft": {"cubic_cell_side_angstrom": 10.689, "positions_angstrom": {"Al": [[4.186, 4.983, 5.222], [10.618, 1.236, 3.641], [0.071, 0.945, 9.886], [4.876, 3.251, 0.329]], "O": [[4.511, 1.766, 10.227], [9.182, 2.286, 3.357], [0.239, 8.208, 1.238], [0.689, 3.711, 0.432], [8.941, 3.988, 1.107], [9.893, 5.882, 6.823], [9.197, 3.32, 7.391], [5.714, 5.951, 4.891], [2.514, 4.631, 9.431], [9.963, 4.911, 9.303], [7.56, 4.775, 3.129], [2.501, 7.936, 5.471], [6.367, 10.14, 6.437], [9.474, 2.392, 9.819], [7.142, 5.576, 0.472], [7.2, 3.0, 5.035], [6.706, 7.384, 2.814], [1.865, 5.98, 0.934], [0.937, 9.652, 6.572], [5.046, 4.627, 9.978], [8.497, 9.101, 1.887], [5.928, 1.453, 3.363], [8.338, 6.691, 4.777], [3.096, 10.429, 9.264], [3.109, 3.417, 1.105], [4.666, 3.575, 4.33], [10.113, 10.491, 0.247], [3.635, 4.515, 6.889], [7.309, 9.229, 8.627], [0.343, 6.675, 4.515], [3.704, 0.875, 2.065], [1.311, 1.947, 2.693], [4.822, 8.466, 9.252], [2.816, 5.627, 4.382], [7.593, 1.233, 8.196], [6.727, 8.171, 0.268], [10.533, 10.367, 2.866], [9.032, 10.247, 6.822], [3.656, 10.004, 6.627], [2.682, 8.334, 0.181], [6.282, 3.265, 1.346], [2.477, 8.219, 8.142], [1.875, 1.389, 0.026], [6.63, 6.58, 8.863], [5.065, 1.522, 5.856], [1.045, 4.076, 7.422], [0.184, 0.827, 8.19], [4.621, 10.143, 4.272], [7.338, 3.84, 9.114], [2.791, 2.305, 8.309], [2.197, 7.694, 2.845], [0.012, 1.1, 5.401], [5.876, 9.843, 2.025], [9.572, 4.43, 4.754]], "Si": [[8.286, 2.643, 8.542], [6.966, 8.642, 1.779], [7.579, 10.38, 7.503], [2.072, 4.543, 0.273], [6.389, 8.128, 9.397], [10.233, 4.566, 7.697], [4.919, 10.594, 5.818], [3.163, 1.307, 9.522], [1.963, 6.958, 4.298], [6.514, 5.187, 9.692], [2.593, 3.912, 7.933], [6.964, 6.306, 3.994], [2.449, 1.834, 1.624], [9.749, 5.988, 5.2], [1.735, 7.587, 1.298], [10.034, 9.567, 1.583], [8.466, 3.449, 4.139], [10.568, 0.184, 6.713], [5.01, 0.214, 2.886], [7.414, 4.37, 1.493], [5.693, 2.429, 4.65], [3.265, 8.819, 9.426], [9.902, 3.863, 10.538], [2.38, 8.973, 6.684]]}}, "run_times": ["a learned potential's quench at 7 K/ps in LAMMPS, 4 melts to a run, 4 runs (400 atoms): 4,075 to 4,500 s each on 4 vCPUs (AMD EPYC).", "a learned potential's quench of 6 small cells in LAMMPS (82 atoms): 289 s on 4 vCPUs (AMD EPYC).", "r²SCAN relaxation, 6 runs (80 to 82 atoms): 19 to 47 s each on 16 vCPUs (AMD EPYC, Intel Xeon).", "r²SCAN single point, 6 runs (80 to 82 atoms): 10 to 11 s each on 16 vCPUs (AMD EPYC, Intel Xeon).", "HSE06 single point, 6 runs (80 to 82 atoms): 18 to 24 s each on 16 vCPUs (AMD EPYC)."]}